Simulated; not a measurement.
{"title": "N (adatom) + Si (top layer) → N (top layer) + Si (adatom), on Si(001)-2×1, strained by +1.5% in its plane", "sort": "incorporation of an adatom", "process": "epitaxy on Si from the vapour, or its doping, pretreatment or contamination", "equation": "N (adatom) + Si (top layer) → N (top layer) + Si (adatom)", "surface": "Si(001)-2×1, strained by +1.5% in its plane: rows of dimers, eight to a cell. It is clean.", "series": [{"series": "incorporation of an adatom, as the strain changes (dopant: N; crystal: Si; face: (001)-2×1; cover: none)", "what_changes": "the strain", "here": "strained by +1.5% in its plane"}, {"series": "incorporation of an adatom, as the dopant changes (crystal: Si; face: (001)-2×1; cover: none; strain: strained by +1.5% in its plane)", "what_changes": "the dopant", "here": "N"}], "method": {"slab": "The slab has 7 atomic layers, and was built, before its strain, at the bulk's r²SCAN+rVV10 lattice constants. Its lowest two layers are held, as is the underside's ending of H. The top's reconstruction and cover were chosen, and weren't tested against others. For this record DFT relaxed all but the 64 held atoms of the slab's 145 (Si₁₁₂NH₃₂), in a periodic cell of 15.61 by 15.61 Å at 90° (2.44 nm²) that is 22.5 Å high.", "dft": "Plane-wave PAW DFT in our DFT code, with a cutoff of 510 eV (around which the plane waves fade out), the single k-point (0.25, 0.25), Gaussian smearing of 0.02 eV and a dipole correction. Structures were converged on r²SCAN+rVV10's own forces, to 0.03 eV/Å unless a doubt says otherwise, by our optimiser, in which a learned potential only chooses the next point. Each energy is then a single point with a search for lower electronic states, magnetic ones included. The values in HSE06-D3(BJ), rev-vdW-DF2 and RPBE are such single points on r²SCAN+rVV10's structures, and not those methods' own minima or saddles. RPBE has no dispersion term, so can put a state that dispersion binds, as it does a large adsorbed molecule, far too high.", "search": "Where a state's sites or forms were searched, that was done with the potential PET-MAD (PET-MAD-S 1.6, learned from r²SCAN without spin), with D3(BJ) added. DFT relaxed the lowest few, and its lowest is given, passing over any that were seen to have split or swapped atoms. A lower form may exist.", "warnings": "The optimiser's points go through the program's interface for dynamics, which can warn of a trajectory's energy whenever the search jumps to an unrelated structure. A real change of electronic state at a given structure shows against its single point, and is then listed as a doubt."}, "known_errors": ["This sort of energy hasn't been checked against measurements.", "On our structures, mostly of non-metals, VASP's single points repeated 133 of r²SCAN+rVV10's barriers to 0.008 eV on average (1% of their mean size), and 159 reaction energies to 0.012 eV (1%). A finer k-mesh moved such values by under 0.01 eV on average (under 1%), and by 0.17 eV at most.", "Energies are electronic ones, extrapolated to no smearing, with no zero-point, thermal or entropy terms and no spin–orbit coupling. They hold for this slab and coverage, and the slab's size wasn't varied for this case."], "doubts": ["Some of these results are doubtful; see the notes after them."], "values": [{"quantity": "incorporation energy", "definition": "The change in energy as an adatom of N and one Si atom of the top layer swap roles, which is negative where that is favoured. Each adatom is in the lowest place that was found near the site, other than those in which it enters the lattice, which can be lower. No path between the two was calculated.", "eV": {"r²SCAN+rVV10": -0.1, "HSE06-D3(BJ)": 0.03, "RPBE": 0.1}}], "notes": ["HSE06-D3(BJ)'s values are less sure, since the program warned of the state “N as an adatom” and the state “N in the top layer, and the Si atom that it displaced as an adatom nearby” (dispersion reference change, gap may close)."], "states": {"about": "All of these are r²SCAN+rVV10's, unless a key names another method. An atom's number is its place in the cell, and a bonded neighbour is any atom within about 1.3 times the sum of the covalent radii, which at a saddle can be a mere contact. Bader's charges are left out where their basins were doubtful, and on a slab with covalent bonds between like atoms, where their signs can mislead. Löwdin's are on another scale, and are too positive by the electrons that their orbitals miss, as their mean shows. Atoms' moments are Hirshfeld's. A slab's gap and edges are those of the whole thin slab at its k-points, surface states and underside included, so they aren't the material's own. Those points omit Γ, so they can overstate even the slab's gap, and serve only to compare states. The dipole is the whole cell's, and is positive where its positive end is on top.", "each": [{"state": "N as an adatom", "formula": "Si₁₁₂NH₃₂", "forms_relaxed_by_dft": 4, "bonded_neighbours_Å": {"N145": "Si11 1.64, Si12 1.65", "Si11": "N145 1.64, Si27 2.34, Si23 2.34"}, "loewdin_charges_e": {"N145": -0.89, "Si11": 0.75, "mean of all atoms": 0.04}, "moments_muB": {"cell": 1.0, "Si4": 0.15, "Si7": 0.15, "Si15": 0.14}, "gap_eV": {"r²SCAN+rVV10": 0.1, "HSE06-D3(BJ)": 0.21}, "band_edges_from_the_vacuum_eV": {"r²SCAN+rVV10": {"highest_filled": -4.91, "lowest_empty": -4.8}, "HSE06-D3(BJ)": {"highest_filled": -4.83, "lowest_empty": -4.62}}, "dipole_e_Å": -0.35, "positions_Å": "Si11 8.40 7.80 14.71; Si12 11.19 7.80 14.66; Si23 7.81 5.79 13.68; Si27 7.81 9.82 13.68; N145 9.80 7.80 15.55"}, {"state": "N in the top layer, and the Si atom that it displaced as an adatom nearby", "formula": "Si₁₁₂NH₃₂", "forms_relaxed_by_dft": 8, "bonded_neighbours_Å": {"Si145": "Si12 2.35, Si28 2.39, Si16 2.40", "N11": "Si12 1.81, Si27 1.82, Si23 1.82"}, "loewdin_charges_e": {"Si145": -0.03, "N11": -0.88, "mean of all atoms": 0.04}, "moments_muB": {"cell": 1.0, "Si15": 0.55, "Si7": 0.42, "Si8": -0.41, "Si4": 0.41}, "gap_eV": {"r²SCAN+rVV10": 0.44, "HSE06-D3(BJ)": 0.78}, "band_edges_from_the_vacuum_eV": {"r²SCAN+rVV10": {"highest_filled": -5.16, "lowest_empty": -4.72}, "HSE06-D3(BJ)": {"highest_filled": -5.3, "lowest_empty": -4.51}}, "dipole_e_Å": -0.21, "positions_Å": "N11 8.56 7.81 14.24; Si12 10.32 7.93 14.67; Si16 10.80 11.48 14.85; Si23 8.02 6.19 13.62; Si27 7.99 9.42 13.61; Si28 11.64 9.70 13.48; Si145 11.63 9.47 15.86"}]}, "notes_on_the_results": {"doubts": ["In at least one state a bare dimer is flat, with opposed spins, where the clean face's are buckled. "]}, "run_times": ["relaxations with the learned potential PET-MAD and D3(BJ), 2 runs (145 atoms): 486 to 741 s each on 8 vCPUs (AMD EPYC).", "r²SCAN+rVV10 relaxation in our DFT code, with the learned potential PET-MAD choosing the steps, 12 runs (145 atoms): 442 to 1,923 s each on 16 vCPUs (AMD EPYC, Intel Xeon).", "r²SCAN+rVV10 single point in our DFT code, with a search for lower electronic states, 12 runs (145 atoms): 240 to 602 s each on 16 vCPUs (AMD EPYC).", "rev-vdW-DF2 single point in our DFT code, with a search for lower electronic states, 2 runs (145 atoms): 167 to 856 s each on 16 vCPUs (AMD EPYC).", "RPBE single point in our DFT code, with a search for lower electronic states, 2 runs (145 atoms): 125 to 430 s each on 16 vCPUs (AMD EPYC).", "HSE06-D3(BJ) single point in our DFT code, with a search for lower electronic states, 2 runs (145 atoms): 25 to 31 s each on one H200."]}